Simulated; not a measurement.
{"property": "wetting of a surface by a metal: the energies of its first pseudomorphic layers", "metal": "Al", "substrate": "Mo(110)", "series": ["Whole layers on Mo(110), by the metal", "Whole layers of Al, by the substrate"], "slab": "The slab was cut from the bulk crystal, and its lowest 2 atoms are held. Its cell has 8 atoms.", "method": "Plane-wave PAW DFT, with a dipole correction, a 17×15 k-mesh and 0.15 eV of Gaussian smearing, from which the energies are extrapolated to none. r²SCAN+rVV10 (cutoff 450 eV) chose the structures. PBEsol (420 eV), rev-vdW-DF2 (420 eV) and RPBE (420 eV) relaxed those again wherever they give a value, with no wider search. Each of these has its own lattice constant. In the DFT code each final energy had a search for lower electronic states with collinear spins, which doesn't try every magnetic order. There is no spin–orbit, zero-point or thermal term, and no vibrations were calculated. The free atom is in each method's lowest state, which needn't be the real atom's.", "search": "Each layer has one atom in the face's smallest cell. It was relaxed from each deep hollow of the best stack so far. Each method then relaxed the best again from a shifted start with no symmetry, while the other places may be saddles. The buried layer began as the first, with its atom and the substrate's top one swapped. The face's smallest cell allows nothing with a longer period, such as a slightly denser or looser layer, a dislocation, a ripple, or an alloy or antiferromagnetic order within a layer, any of which could lie lower. The clean face is unreconstructed too, which favours wetting where the real one reconstructs.", "definitions": "A layer's energy is the best stack's with it less the best without it, for each atom, over the unstrained bulk metal. If the first is negative, a whole layer is lower than large islands on this bare surface, so the metal wets it in equilibrium. If it's positive, this pseudomorphic layer alone doesn't wet.", "known_errors": "This method missed our own mark against measurements. In r²SCAN+rVV10 the first layer's sign gave the observed growth in 29 of 35 pairs, and wrongly said 'wets' in 1 and 'does not wet' in 5, while guessing that metals alone are wetted gets 29. Most of the latter misses are cobalt's. Real growth needn't be in equilibrium, and no nitride or carbide was among those pairs. On twelve of their own faces, metals' layers, which should be zero, were within 0.04 eV of it (about 1% of their cohesive energies). The smallest cell can hold a layer that isn't stable. Growing a stack layer by layer can miss a lower one. ", "doubts": ["Some of these results are doubtful; see the notes after them."], "layers'_energies_over_the_bulk_metal_eV": {"layer 1": {"r²SCAN+rVV10": -0.87, "PBEsol": -0.82, "rev-vdW-DF2": -0.82, "RPBE": -0.73}, "layer 2": {"r²SCAN+rVV10": -0.17, "PBEsol": -0.15, "rev-vdW-DF2": -0.16, "RPBE": -0.16}, "layer 3": {"r²SCAN+rVV10": 0.06, "PBEsol": 0.06, "rev-vdW-DF2": 0.04, "RPBE": 0.05}}, "agreement_on_the_sign": {"layer 1": "all 4 methods agree", "layer 2": "all 4 methods agree", "layer 3": "too close to tell, as a value is within 0.04 eV of zero"}, "first_layer's_change_of_the_surface_energy_J_per_m2": {"r²SCAN+rVV10": -1.99, "PBEsol": -1.9, "rev-vdW-DF2": -1.88, "RPBE": -1.65}, "first_layer's_binding_against_free_atoms_eV": {"r²SCAN+rVV10": 4.61, "PBEsol": 4.63, "rev-vdW-DF2": 4.17, "RPBE": 3.89}, "first_layer_buried_under_the_substrate's_top_layer_over_lying_on_it_eV": {"r²SCAN+rVV10": 0.82, "PBEsol": 0.8, "rev-vdW-DF2": 0.8, "RPBE": 0.7}, "free_atom's_unpaired_electrons": {"r²SCAN+rVV10": 1.0, "PBEsol": 1.0, "rev-vdW-DF2": 1.0, "RPBE": 1.0}, "bulk_metal_cohesive_energy_eV": {"r²SCAN+rVV10": 3.74, "PBEsol": 3.81, "rev-vdW-DF2": 3.35, "RPBE": 3.16}, "in_r²SCAN+rVV10": {"surface_cell_ang": [[2.722, 0.0], [1.815, 2.566]], "bulk_metal": "fcc, with a = 3.990 Å", "principal_strains_of_the_layers_percent": {"against its own fcc (111)": [11.4, -9.0], "against bcc (110) at the same volume per atom": [-0.7, -0.7]}, "clean_slab": {"work_function_eV": 4.72}, "with 1 layer": {"neighbours_beneath_from_the_first_layer_up": ["2 Mo at 2.72 Å and 1 Mo at 2.89 Å"], "bader_charges_from_the_first_layer_up_e": [0.29], "Hirshfeld_moments_from_the_first_layer_up_muB": [0.0], "work_function_eV": 4.55, "atoms_ang": ["Mo 0.000 0.000 2.000", "Mo 0.907 1.283 4.223", "Mo -0.001 -0.002 6.447", "Mo 0.905 1.280 8.675", "Mo -0.002 -0.006 10.897", "Mo 0.904 1.276 13.124", "Mo -0.005 -0.006 15.339", "Mo 0.904 1.275 17.547", "Al 2.096 2.357 19.743"]}, "with 2 layers": {"neighbours_beneath_from_the_first_layer_up": ["2 Mo at 2.67 Å and 1 Mo at 2.97 Å", "1 Al at 2.81 Å, 1 Al at 2.86 Å and 1 Al at 2.87 Å"], "bader_charges_from_the_first_layer_up_e": [0.37, 0.03], "Hirshfeld_moments_from_the_first_layer_up_muB": [0.0, 0.0], "work_function_eV": 4.3, "atoms_ang": ["Mo 0.000 0.000 2.000", "Mo 0.907 1.283 4.223", "Mo 0.000 0.000 6.446", "Mo 0.908 1.283 8.675", "Mo 0.002 -0.001 10.894", "Mo 0.911 1.281 13.121", "Mo 0.004 -0.003 15.336", "Mo 0.902 1.286 17.547", "Al 1.661 2.674 19.699", "Al 3.082 3.596 22.010"]}, "with 3 layers": {"neighbours_beneath_from_the_first_layer_up": ["2 Mo at 2.65 Å and 2 Mo at 3.08 Å, and straight above Mo at a depth of 4.34 Å", "1 Al at 2.77 Å, 1 Al at 2.83 Å and 1 Al at 2.84 Å", "1 Al at 2.78 Å and 2 Al at 2.84 Å"], "top_layer's_other_places_over_this_one_eV": {"1 Al at 2.78 Å and 2 Al at 2.87 Å, and straight above Al at a depth of 4.57 Å": 0.04}, "bader_charges_from_the_first_layer_up_e": [0.46, -0.06, 0.05], "Hirshfeld_moments_from_the_first_layer_up_muB": [0.0, 0.0, 0.0], "work_function_eV": 4.07, "atoms_ang": ["Mo 0.000 0.000 2.000", "Mo 0.907 1.283 4.223", "Mo 0.001 0.000 6.447", "Mo 0.910 1.283 8.675", "Mo 0.004 0.000 10.894", "Mo 0.913 1.283 13.123", "Mo 0.007 0.000 15.339", "Mo 0.912 1.287 17.548", "Al 1.821 2.570 19.677", "Al 3.251 3.485 21.949", "Al 4.674 4.401 24.229"]}, "with the buried layer": {"top_atoms_ang": ["Mo 0.901 1.282 13.123", "Mo -0.002 -0.006 15.324", "Al 1.146 1.107 17.518", "Mo 1.756 2.600 19.635"]}}, "notes_on_the_results": {"doubts": ["With the stack of 3, a layer moved from r²SCAN+rVV10's structure by 0.3 Å in PBEsol, 0.5 Å in rev-vdW-DF2 and 0.4 Å in RPBE, so that energy is of another structure, which also affects any that is counted from it."]}, "run_times": ["r²SCAN+rVV10 relaxation of a bulk metal in the DFT code, 2 runs (1 atoms): 7 to 9 s each on 8 vCPUs (AMD EPYC).", "r²SCAN+rVV10 relaxation of a clean slab (8 atoms): 81 s on 16 vCPUs (AMD EPYC).", "r²SCAN+rVV10 relaxation of whole layers, with the search for lower states, in the DFT code, 13 runs (9 to 11 atoms): 163 to 229 s each on 8 vCPUs (AMD EPYC).", "r²SCAN+rVV10 relaxation of whole layers from a shifted start, with no symmetry, in the DFT code, 4 runs (9 to 11 atoms): 33 to 55 s each on 8 vCPUs (AMD EPYC).", "PBEsol relaxation of a bulk metal in the DFT code, 2 runs (1 atoms): 5 to 7 s each on 8 vCPUs (AMD EPYC).", "PBEsol relaxation of a clean slab (8 atoms): 17 s on 16 vCPUs (AMD EPYC).", "PBEsol relaxation of whole layers, with the search for lower states, in the DFT code, 4 runs (9 to 11 atoms): 64 to 101 s each on 8 vCPUs (AMD EPYC).", "PBEsol relaxation of whole layers from a shifted start, with no symmetry, in the DFT code, 4 runs (9 to 11 atoms): 25 to 40 s each on 8 vCPUs (AMD EPYC).", "rev-vdW-DF2 relaxation of a bulk metal in the DFT code, 2 runs (1 atoms): 6 to 7 s each on 8 vCPUs (AMD EPYC).", "rev-vdW-DF2 relaxation of a clean slab (8 atoms): 16 s on 16 vCPUs (AMD EPYC).", "rev-vdW-DF2 relaxation of whole layers, with the search for lower states, in the DFT code, 4 runs (9 to 11 atoms): 79 to 125 s each on 8 vCPUs (AMD EPYC).", "rev-vdW-DF2 relaxation of whole layers from a shifted start, with no symmetry, in the DFT code, 4 runs (9 to 11 atoms): 28 to 46 s each on 8 vCPUs (AMD EPYC).", "RPBE relaxation of a bulk metal in the DFT code, 2 runs (1 atoms): 6 to 7 s each on 8 vCPUs (AMD EPYC).", "RPBE relaxation of a clean slab (8 atoms): 15 s on 16 vCPUs (AMD EPYC).", "RPBE relaxation of whole layers, with the search for lower states, in the DFT code, 4 runs (9 to 11 atoms): 73 to 106 s each on 8 vCPUs (AMD EPYC).", "RPBE relaxation of whole layers from a shifted start, with no symmetry, in the DFT code, 4 runs (9 to 11 atoms): 26 to 38 s each on 8 vCPUs (AMD EPYC).", "r²SCAN+rVV10 single point of a clean slab, with the search for lower states, in the DFT code (8 atoms): 79 s on 16 vCPUs (AMD EPYC).", "r²SCAN+rVV10 states of a free atom in the DFT code (1 atoms): 222 s on 8 vCPUs (AMD EPYC).", "PBEsol single point of a clean slab, with the search for lower states, in the DFT code (8 atoms): 32 s on 16 vCPUs (AMD EPYC).", "PBEsol states of a free atom in the DFT code (1 atoms): 65 s on 8 vCPUs (AMD EPYC).", "rev-vdW-DF2 single point of a clean slab, with the search for lower states, in the DFT code (8 atoms): 39 s on 16 vCPUs (AMD EPYC).", "rev-vdW-DF2 states of a free atom in the DFT code (1 atoms): 147 s on 8 vCPUs (AMD EPYC).", "RPBE single point of a clean slab, with the search for lower states, in the DFT code (8 atoms): 37 s on 16 vCPUs (AMD EPYC).", "RPBE states of a free atom in the DFT code (1 atoms): 41 s on 8 vCPUs (AMD EPYC)."]}